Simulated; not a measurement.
{"subject": "Diffusion of O along the Σ5 (210)[001] symmetric tilt boundary of Ir (fcc)", "series": ["Solutes and the host's own atoms diffusing along the Σ5 (210)[001] symmetric tilt boundary of Ir (fcc), in which the moving element changes", "Diffusion of O along grain boundaries of Ir (fcc), in which the boundary changes", "Diffusion of O along the Σ5 (210)[001] symmetric tilt boundary of metals, in which the host changes"], "method": "Plane-wave PAW r²SCAN, at a cutoff of 570 eV, with no spin–orbit coupling, zero-point energy, tunnelling or entropy. The periodic cell has 150 sites and one defect, 8.6 Å from its images. Its size is fixed, as are the atoms at its second boundary, 13.3 Å away. The perfect crystal's cell has 108 sites, and meshes that are about as dense. A learned potential proposed the defect's forms and the hops between them, some of several atoms at once, within about 4.5 Å of the boundary. An optimiser of ours then relaxed on r²SCAN's forces the forms that might be lowest, and the forms and saddles of the lowest routes, aiming at 0.03 eV/Å, on 5 k-points and with a Gaussian smearing of 0.25 eV. Those runs had no spin. Hops in which atoms pass from site to site in a ring round the cell were left out. Each relaxed hop was traced from end to end, in steps that move no atom by more than about 1 Å, so a short one may have no points but its ends and its top. No frequencies were calculated. Each energy is a single point on 25 k-points, with a search for lower electronic states, extrapolated from a smearing of 0.15 eV. There the program solves a few k-points and interpolates to the rest, and the search's trials take a coarser mesh. The other methods are such single points on r²SCAN's deciding structures, on 25 k-points, scaled to their own volume of Ir: PBEsol (510 eV, lengths × 0.9959) and RPBE (510 eV, lengths × 1.011). Lengths, charges and moments are r²SCAN's. A route is a chain of hops that carries O on without end, at least partly along the named direction, and its migration barrier is its highest point over that defect's lowest form. Each activation energy counts from the lowest state in its own cell, so where the boundary binds the mover it can have a higher one than the crystal and still carry more. An activation energy adds the cost of forming that defect from the lowest state of O in the same cell, with the host's atoms taken from or given to the perfect crystal. O was made to travel only as an interstitial.", "known_errors": "In random cases without a gap, a second search, twice as hard and on another potential, changed the easiest direction's value by 0.03 eV on average (2% of the mean value), and by over 0.1 eV in 4 of 32, and the other direction's by 0.02 eV on average (1% of the mean value), and by over 0.1 eV in 3 of 32. In tests, mostly of metals' grain boundaries, a new search in a cell of about twice the area changed the easiest direction's value by 0.15 eV on average (8% of the mean value), and by over 0.1 eV in 7 of 12, and the other direction's by 0.13 eV on average (6% of the mean value), and by over 0.1 eV in 3 of 11. One ordered boundary or interface at 0 K isn't a real one, which is more disordered and has many routes.", "lab_check": "This sort missed its lab check, of activation energies in metals. Differences between guests in one metal were off by 0.41 eV, or 148% of their measured size. Differences between metals' self-diffusion were off by 0.50 eV, or 54% of their measured size. Most guests' measurements are of the triple product, which includes segregation, and were compared with the route's top over the guest in the perfect crystal. The median of three of our higher-energy boundaries stood for a polycrystal. Each was taken in its easiest direction, though a real polycrystal needs the harder ones too.", "clean_boundary": {"method": "r²SCAN", "crystal": "fcc", "sigma": 5, "disorientation_deg": 36.87, "energy_J_m2": 1.634, "excess_volume_A": 0.4, "work_of_separation_J_m2": 5.07, "roomiest_hole_radius_A": 2.25, "roomiest_hole_radius_in_the_bulk_A": 1.92, "repeat_in_coincidence_cells": 1, "found_by": "A search of 5,099 trials on interatomic potentials, ranked by the learned PET-MAD, varied the grains' slide, the boundary's number of atoms and its repeat, at the crystal's composition. r²SCAN relaxed the lowest candidates, and this is the lowest of those that ended soundly, or the simplest that ties with it."}, "in_the_perfect_crystal": [{"defect": "O on a site", "searched": {"PET-MAD": {"starts": 5, "forms": 1}, "r²SCAN": {"forms": 1}}, "forms": [{"form": "A", "O": {"neighbours_A": {"Ir": [1.98, 1.98, 1.98]}, "next_atom_beyond_those_A": 2.99, "Voronoi_volume_A3": 13.6, "from_the_nearest_Ir_site_A": 1.2, "Bader_charge_e": -0.85}, "over_the_lowest_form_eV": {"r²SCAN": 0.0}}], "lowest_form_over_the_lowest_state_of_O_here_eV": {"r²SCAN": 0.0, "PBEsol": 0.0, "RPBE": 0.0}}, {"defect": "O as an interstitial", "searched": {"PET-MAD": {"starts": 23, "forms": 2, "paths": 8}, "r²SCAN": {"forms": 2, "paths": 2}}, "forms": [{"form": "A", "O": {"neighbours_A": {"Ir": [1.94, 1.94, 1.94, 1.94]}, "next_atom_beyond_those_A": 3.19, "Voronoi_volume_A3": 10.7, "Bader_charge_e": -0.95}, "over_the_lowest_form_eV": {"r²SCAN": 0.0}}, {"form": "B", "O": {"neighbours_A": {"Ir": [1.91, 1.92, 2.1, 2.11, 2.46, 2.48]}, "next_atom_beyond_those_A": 2.92, "Voronoi_volume_A3": 9.6, "Bader_charge_e": -0.93}, "over_the_lowest_form_eV": {"r²SCAN": 2.51}}], "lowest_form_over_the_lowest_state_of_O_here_eV": {"r²SCAN": 0.3, "PBEsol": 0.3, "RPBE": 0.42}, "main_hops": [{"hop": 1, "between_forms": ["A", "B"], "atoms_that_move_A": [["O", 1.28]], "O_at_the_top": {"neighbours_A": {"Ir": [1.91, 1.91, 1.91]}, "next_atom_beyond_those_A": 2.51, "Voronoi_volume_A3": 9.9, "Bader_charge_e": -0.94}, "top_over_its_two_ends_eV": {"r²SCAN": [2.56, 0.05]}, "top_over_the_lowest_form_eV": {"r²SCAN": 2.56}}], "lowest_route_in_any_direction": {"hops_in_a_repeat": 2, "repeat_A": 2.72, "highest_hop": 1, "migration_barrier_eV": {"r²SCAN": 2.56, "PBEsol": 2.35, "RPBE": 2.21}}}], "at_the_boundary": [{"defect": "O on a site", "searched": {"PET-MAD": {"starts": 26, "forms": 11}, "r²SCAN": {"forms": 3}}, "forms": [{"form": "A", "O": {"height_A": 1.18, "neighbours_A": {"Ir": [2.0, 2.03, 2.04]}, "next_atom_beyond_those_A": 2.53, "Voronoi_volume_A3": 14.1, "from_the_nearest_Ir_site_A": 1.28, "Bader_charge_e": -0.89}, "over_the_lowest_form_eV": {"r²SCAN": 0.0}}], "lowest_form_over_the_lowest_state_of_O_here_eV": {"r²SCAN": 0.25, "PBEsol": 0.33, "RPBE": 0.17}}, {"defect": "O as an interstitial", "searched": {"PET-MAD": {"starts": 70, "forms": 24, "paths": 386}, "r²SCAN": {"forms": 4, "paths": 7, "further_tops_looked_at": 15}}, "forms": [{"form": "A", "O": {"height_A": 0.3, "neighbours_A": {"Ir": [2.02, 2.03, 2.09, 2.35, 2.49]}, "next_atom_beyond_those_A": 3.08, "Voronoi_volume_A3": 12.4, "Bader_charge_e": -0.92}, "over_the_lowest_form_eV": {"r²SCAN": 0.0}}, {"form": "B", "O": {"height_A": 0.23, "neighbours_A": {"Ir": [2.02, 2.03, 2.1, 2.34, 2.47]}, "next_atom_beyond_those_A": 3.08, "Voronoi_volume_A3": 12.3, "Bader_charge_e": -0.92}, "over_the_lowest_form_eV": {"r²SCAN": 0.02}}, {"form": "C", "O": {"height_A": 0.24, "neighbours_A": {"Ir": [2.01, 2.03, 2.09, 2.36, 2.47]}, "next_atom_beyond_those_A": 3.08, "Voronoi_volume_A3": 12.3, "Bader_charge_e": -0.92}, "over_the_lowest_form_eV": {"r²SCAN": 0.02}}, {"form": "D", "O": {"height_A": 0.03, "neighbours_A": {"Ir": [1.93, 1.93, 1.93]}, "next_atom_beyond_those_A": 2.86, "Voronoi_volume_A3": 12.0, "Bader_charge_e": -0.88}, "over_the_lowest_form_eV": {"r²SCAN": 0.25}}], "lowest_form_over_the_lowest_state_of_O_here_eV": {"r²SCAN": 0.0, "PBEsol": 0.0, "RPBE": 0.0}, "main_hops": [{"hop": 1, "between_forms": ["A", "C"], "atoms_that_move_A": [["O", 0.54]], "O_at_the_top": {"height_A": 0.24, "neighbours_A": {"Ir": [2.01, 2.03, 2.09, 2.36, 2.47]}, "next_atom_beyond_those_A": 3.08, "Voronoi_volume_A3": 12.3, "Bader_charge_e": -0.92}, "top": "Its higher end, as no barrier was found between the two.", "top_over_its_two_ends_eV": {"r²SCAN": [0.02, 0.0]}, "top_over_the_lowest_form_eV": {"r²SCAN": 0.02}}, {"hop": 2, "between_forms": ["B", "A"], "atoms_that_move_A": [["O", 1.77]], "O_at_the_top": {"height_A": 0.03, "neighbours_A": {"Ir": [2.02, 2.02, 2.15, 2.23]}, "next_atom_beyond_those_A": 2.86, "Voronoi_volume_A3": 11.7, "Bader_charge_e": -0.91}, "top_over_its_two_ends_eV": {"r²SCAN": [0.82, 0.84]}, "top_over_the_lowest_form_eV": {"r²SCAN": 0.84}}, {"hop": 3, "between_forms": ["C", "D"], "atoms_that_move_A": [["O", 1.73]], "O_at_the_top": {"height_A": 0.17, "neighbours_A": {"Ir": [2.02, 2.06, 2.13]}, "next_atom_beyond_those_A": 2.48, "Voronoi_volume_A3": 11.7, "Bader_charge_e": -0.89}, "top_over_its_two_ends_eV": {"r²SCAN": [1.03, 0.8]}, "top_over_the_lowest_form_eV": {"r²SCAN": 1.06}}, {"hop": 4, "between_forms": ["B", "D"], "atoms_that_move_A": [["O", 2.65]], "O_at_the_top": {"height_A": 0.31, "neighbours_A": {"Ir": [1.92, 2.06, 2.12, 2.33]}, "next_atom_beyond_those_A": 2.67, "Voronoi_volume_A3": 12.6, "Bader_charge_e": -0.89}, "top_over_its_two_ends_eV": {"r²SCAN": [1.16, 0.93]}, "top_over_the_lowest_form_eV": {"r²SCAN": 1.18}}], "lowest_route_along_[001]": {"hops_in_a_repeat": 4, "repeat_A": {"[001]": 1.92, "[1-20]": 4.3}, "highest_hop": 4, "migration_barrier_eV": {"r²SCAN": 1.18, "PBEsol": 1.18, "RPBE": 1.02}}, "lowest_route_along_[1-20]": {"hops_in_a_repeat": 4, "repeat_A": {"[001]": 1.92, "[1-20]": 4.3}, "highest_hop": 4, "migration_barrier_eV": {"r²SCAN": 1.18, "PBEsol": 1.18, "RPBE": 1.02}}}], "result": {"in the perfect crystal": {"carried_in_r²SCAN_by": "O as an interstitial", "activation_energy_eV": {"r²SCAN": 2.86, "PBEsol": 2.65, "RPBE": 2.63}}, "along [001]": {"carried_in_r²SCAN_by": "O as an interstitial", "activation_energy_eV": {"r²SCAN": 1.18, "PBEsol": 1.18, "RPBE": 1.02}}, "along [1-20]": {"carried_in_r²SCAN_by": "O as an interstitial", "activation_energy_eV": {"r²SCAN": 1.18, "PBEsol": 1.18, "RPBE": 1.02}}, "segregation_energy_eV_negative_if_bound": {"r²SCAN": -1.36, "PBEsol": -1.55, "RPBE": -1.24}, "easiest_top_over_the_lowest_state_in_the_perfect_crystal_eV": {"r²SCAN": -0.18, "PBEsol": -0.38, "RPBE": -0.22}, "easiest_direction_less_the_perfect_crystal_eV": {"r²SCAN": -1.69, "PBEsol": -1.47, "RPBE": -1.61}, "agreement": "The methods agree on the sign. In r²SCAN, PBEsol and RPBE the activation energy is lower along the boundary. They span 0.22 eV, or 13% of the largest.", "with_the_segregation_energy_counted": {"about": "That difference plus the segregation energy is the change in the activation energy of the flux of O, while it's dilute and in equilibrium with the perfect crystal. A strongly bound one soon fills its sites, and then gains less.", "easiest_direction_less_the_perfect_crystal_eV": {"r²SCAN": -3.05, "PBEsol": -3.03, "RPBE": -2.85}, "agreement": "The methods agree on the sign. In r²SCAN, PBEsol and RPBE that flux has a lower activation energy along the boundary. They span 0.20 eV, or 7% of the largest."}, "log10_rates": {"about": "The common logarithm of (kT/h) exp(−E/kT), per second, with that activation energy as E. The prefactor is assumed, and entropies and correlation are left out, so it may be off by a few powers of ten.", "at_100_C": {"easiest direction": {"r²SCAN": -3.0, "PBEsol": -3.0, "RPBE": -0.9, "spread": 2.1}, "perfect crystal": {"r²SCAN": -25.7, "PBEsol": -22.9, "RPBE": -22.6, "spread": 3.1}}, "at_400_C": {"easiest direction": {"r²SCAN": 4.3, "PBEsol": 4.3, "RPBE": 5.5, "spread": 1.2}, "perfect crystal": {"r²SCAN": -8.3, "PBEsol": -6.7, "RPBE": -6.5, "spread": 1.8}}}}, "structures": {"of": "O as an interstitial, at the boundary, relaxed in r²SCAN", "cell_A": [[9.6125, 4.2988, 0.0], [0.0, 8.5976, 0.0], [0.0, 0.0, 26.6006]], "boundary_at_z_A": 13.3, "symbols": "Ir Ir Ir Ir Ir Ir Ir Ir Ir Ir Ir Ir Ir Ir Ir Ir Ir Ir Ir Ir Ir Ir Ir Ir Ir Ir Ir Ir Ir Ir Ir Ir Ir Ir Ir Ir Ir Ir Ir Ir Ir Ir Ir Ir Ir Ir Ir Ir Ir Ir Ir Ir Ir Ir Ir Ir Ir Ir Ir Ir Ir Ir Ir Ir Ir Ir Ir Ir Ir Ir Ir Ir Ir Ir Ir Ir Ir Ir Ir Ir Ir Ir Ir Ir Ir Ir Ir Ir Ir Ir Ir Ir Ir Ir Ir Ir Ir Ir Ir Ir Ir Ir Ir Ir Ir Ir Ir Ir Ir Ir Ir Ir Ir Ir Ir Ir Ir Ir Ir Ir Ir Ir Ir Ir Ir Ir Ir Ir Ir Ir Ir Ir Ir Ir Ir Ir Ir Ir Ir Ir Ir Ir Ir Ir Ir Ir Ir Ir Ir Ir O", "lowest_form_A": [[3.84, 0.48, 1.17], [3.84, 3.02, 1.84], [3.84, 3.0, 24.7], [3.84, 0.45, 25.37], [1.92, 2.21, 26.58], [5.77, 4.78, 1.17], [5.77, 7.32, 1.84], [5.77, 7.3, 24.7], [5.77, 4.75, 25.37], [3.84, 6.51, 26.58], [7.69, 9.08, 1.17], [7.69, 11.62, 1.84], [7.69, 11.59, 24.7], [7.69, 9.05, 25.37], [5.77, 10.81, 26.58], [9.61, 4.78, 1.17], [9.61, 7.32, 1.84], [9.61, 7.3, 24.7], [9.61, 4.75, 25.37], [7.69, 6.51, 26.58], [11.54, 9.08, 1.17], [11.54, 11.62, 1.84], [11.54, 11.59, 24.7], [11.54, 9.05, 25.37], [9.61, 10.81, 26.58], [1.92, 1.3, 2.75], [1.93, 3.86, 3.63], [3.85, 2.16, 4.45], [1.93, 0.44, 5.32], [1.93, 3.03, 6.21], [3.85, 1.32, 7.0], [3.86, 3.91, 7.9], [1.93, 2.18, 8.78], [3.86, 0.47, 9.57], [3.87, 3.08, 10.45], [2.1, 1.36, 11.31], [1.95, 3.9, 12.06], [3.92, 2.11, 13.3], [1.92, 3.81, 14.48], [1.96, 1.24, 15.16], [3.84, 3.01, 16.07], [3.83, 0.42, 16.95], [1.91, 2.12, 17.75], [3.84, 3.85, 18.64], [3.83, 1.27, 19.54], [1.92, 2.98, 20.32], [1.91, 0.4, 21.22], [3.84, 2.12, 22.09], [1.92, 3.83, 22.9], [1.92, 1.27, 23.79], [3.85, 5.6, 2.74], [3.85, 8.16, 3.64], [5.77, 6.46, 4.45], [3.85, 4.74, 5.32], [3.85, 7.32, 6.22], [5.78, 5.62, 7.0], [5.78, 8.2, 7.9], [3.85, 6.48, 8.77], [5.78, 4.78, 9.58], [5.78, 7.34, 10.46], [3.87, 5.62, 11.39], [3.89, 8.15, 12.06], [5.77, 6.39, 13.29], [3.84, 8.1, 14.47], [3.85, 5.57, 15.16], [5.76, 7.29, 16.08], [5.75, 4.72, 16.95], [3.83, 6.42, 17.77], [5.75, 8.15, 18.64], [5.76, 5.57, 19.54], [3.84, 7.28, 20.32], [3.84, 4.7, 21.22], [5.76, 6.42, 22.09], [3.84, 8.12, 22.9], [3.84, 5.57, 23.8], [5.77, 9.9, 2.74], [5.77, 12.46, 3.64], [7.69, 10.76, 4.44], [5.78, 9.04, 5.32], [5.78, 11.62, 6.22], [7.7, 9.91, 7.0], [7.7, 12.5, 7.91], [5.78, 10.77, 8.76], [7.7, 9.08, 9.58], [7.7, 11.64, 10.47], [5.76, 9.93, 11.38], [5.78, 12.46, 12.06], [7.69, 10.7, 13.28], [5.77, 12.41, 14.48], [5.74, 9.88, 15.16], [7.65, 11.58, 16.1], [7.67, 9.02, 16.97], [5.75, 10.72, 17.78], [7.68, 12.45, 18.64], [7.68, 9.87, 19.54], [5.76, 11.58, 20.32], [5.76, 9.0, 21.22], [7.68, 10.72, 22.1], [5.76, 12.42, 22.9], [5.76, 9.87, 23.8], [7.69, 5.6, 2.75], [7.7, 8.16, 3.64], [9.62, 6.46, 4.45], [7.7, 4.74, 5.32], [7.7, 7.32, 6.22], [9.63, 5.62, 7.01], [9.63, 8.2, 7.9], [7.72, 6.48, 8.78], [9.63, 4.77, 9.62], [9.62, 7.32, 10.51], [7.7, 5.61, 11.39], [7.65, 8.2, 12.04], [9.41, 6.81, 13.27], [7.62, 8.15, 14.51], [7.69, 5.57, 15.15], [9.6, 7.28, 16.04], [9.6, 4.72, 16.94], [7.68, 6.42, 17.76], [9.61, 8.15, 18.64], [9.6, 5.57, 19.53], [7.68, 7.28, 20.32], [7.68, 4.7, 21.22], [9.61, 6.42, 22.1], [7.68, 8.12, 22.9], [7.69, 5.57, 23.8], [9.61, 9.9, 2.74], [9.62, 12.46, 3.64], [11.54, 10.76, 4.44], [9.62, 9.04, 5.32], [9.62, 11.62, 6.22], [11.54, 9.91, 6.99], [11.54, 12.5, 7.91], [9.63, 10.78, 8.78], [11.54, 9.08, 9.57], [11.55, 11.63, 10.5], [9.63, 9.89, 11.37], [9.54, 12.35, 12.11], [11.54, 10.66, 13.3], [9.54, 12.28, 14.54], [9.6, 9.82, 15.19], [11.53, 11.57, 16.06], [11.53, 9.02, 16.96], [9.6, 10.72, 17.78], [11.52, 12.45, 18.64], [11.52, 9.87, 19.54], [9.6, 11.58, 20.32], [9.61, 9.0, 21.22], [11.53, 10.72, 22.1], [9.61, 12.42, 22.9], [9.61, 9.87, 23.79], [1.08, 0.96, 13.0]], "top_of_the_easiest_route_A": [[3.84, 0.48, 1.17], [3.84, 3.02, 1.84], [3.84, 3.0, 24.7], [3.84, 0.45, 25.37], [1.92, 2.21, 26.58], [5.77, 4.78, 1.17], [5.77, 7.32, 1.84], [5.77, 7.3, 24.7], [5.77, 4.75, 25.37], [3.84, 6.51, 26.58], [7.69, 9.08, 1.17], [7.69, 11.62, 1.84], [7.69, 11.59, 24.7], [7.69, 9.05, 25.37], [5.77, 10.81, 26.58], [9.61, 4.78, 1.17], [9.61, 7.32, 1.84], [9.61, 7.3, 24.7], [9.61, 4.75, 25.37], [7.69, 6.51, 26.58], [11.54, 9.08, 1.17], [11.54, 11.62, 1.84], [11.54, 11.59, 24.7], [11.54, 9.05, 25.37], [9.61, 10.81, 26.58], [1.92, 1.3, 2.74], [1.92, 3.86, 3.64], [3.85, 2.16, 4.44], [1.93, 0.44, 5.31], [1.92, 3.02, 6.21], [3.85, 1.32, 6.99], [3.85, 3.89, 7.9], [1.93, 2.17, 8.76], [3.84, 0.48, 9.57], [3.84, 3.03, 10.48], [1.92, 1.3, 11.38], [1.9, 3.83, 12.07], [3.86, 2.09, 13.27], [1.9, 3.81, 14.48], [1.92, 1.27, 15.16], [3.84, 2.98, 16.06], [3.84, 0.42, 16.95], [1.92, 2.12, 17.79], [3.84, 3.85, 18.65], [3.84, 1.27, 19.54], [1.92, 2.98, 20.33], [1.92, 0.4, 21.23], [3.84, 2.13, 22.1], [1.92, 3.83, 22.9], [1.92, 1.27, 23.8], [3.84, 5.6, 2.74], [3.85, 8.16, 3.63], [5.77, 6.46, 4.44], [3.85, 4.73, 5.31], [3.85, 7.31, 6.2], [5.77, 5.61, 6.99], [5.77, 8.21, 7.86], [3.85, 6.47, 8.76], [5.77, 4.77, 9.58], [5.78, 7.37, 10.4], [3.78, 5.58, 11.36], [3.8, 8.2, 12.03], [6.51, 6.17, 13.3], [3.76, 8.12, 14.5], [3.77, 5.54, 15.28], [5.75, 7.3, 16.05], [5.76, 4.73, 16.96], [3.84, 6.43, 17.8], [5.76, 8.16, 18.67], [5.76, 5.58, 19.55], [3.84, 7.28, 20.34], [3.84, 4.7, 21.23], [5.76, 6.42, 22.1], [3.84, 8.13, 22.91], [3.84, 5.57, 23.8], [5.77, 9.9, 2.74], [5.77, 12.46, 3.64], [7.69, 10.76, 4.44], [5.77, 9.03, 5.31], [5.77, 11.62, 6.21], [7.69, 9.91, 6.98], [7.69, 12.49, 7.89], [5.77, 10.77, 8.77], [7.69, 9.07, 9.57], [7.7, 11.6, 10.47], [5.78, 9.87, 11.38], [5.78, 12.41, 12.05], [7.68, 10.66, 13.27], [5.75, 12.4, 14.49], [5.76, 9.84, 15.15], [7.68, 11.57, 16.08], [7.67, 9.02, 16.97], [5.76, 10.72, 17.77], [7.68, 12.45, 18.65], [7.69, 9.87, 19.55], [5.76, 11.58, 20.33], [5.76, 9.0, 21.23], [7.69, 10.73, 22.1], [5.76, 12.42, 22.9], [5.77, 9.87, 23.8], [7.69, 5.6, 2.74], [7.69, 8.16, 3.63], [9.62, 6.46, 4.44], [7.69, 4.73, 5.31], [7.69, 7.32, 6.19], [9.62, 5.61, 6.98], [9.61, 8.19, 7.88], [7.7, 6.47, 8.74], [9.63, 4.76, 9.55], [9.62, 7.34, 10.43], [7.75, 5.57, 11.25], [7.72, 8.16, 12.04], [9.57, 6.38, 13.27], [7.73, 8.14, 14.51], [7.75, 5.52, 15.32], [9.62, 7.29, 16.1], [9.62, 4.72, 16.99], [7.68, 6.44, 17.81], [9.61, 8.16, 18.65], [9.61, 5.58, 19.55], [7.68, 7.28, 20.35], [7.69, 4.7, 21.23], [9.61, 6.43, 22.1], [7.69, 8.13, 22.91], [7.69, 5.57, 23.8], [9.61, 9.9, 2.74], [9.62, 12.46, 3.64], [11.54, 10.76, 4.44], [9.61, 9.04, 5.31], [9.62, 11.62, 6.21], [11.54, 9.91, 6.99], [11.55, 12.49, 7.87], [9.62, 10.76, 8.76], [11.55, 9.07, 9.59], [11.51, 11.65, 10.43], [9.62, 9.9, 11.38], [9.62, 12.44, 12.06], [11.41, 10.69, 13.32], [9.6, 12.4, 14.49], [9.61, 9.87, 15.18], [11.51, 11.59, 16.1], [11.53, 9.02, 16.98], [9.6, 10.73, 17.79], [11.54, 12.45, 18.67], [11.53, 9.87, 19.55], [9.61, 11.58, 20.33], [9.61, 9.0, 21.23], [11.53, 10.72, 22.1], [9.61, 12.43, 22.91], [9.61, 9.87, 23.8], [4.67, -2.01, 12.99]]}, "run_times": ["search for forms and paths on the learned potential PET-MAD, 19 runs (108 to 151 atoms): 2 to 2,288 s each on 8 vCPUs (AMD EPYC, Intel Xeon).", "search for forms and paths on the learned potential PET-MAD, 2 runs (151 atoms): 93 to 3,091 s each on 16 vCPUs (AMD EPYC, Intel Xeon).", "r²SCAN relaxations of forms, paths and saddles in the DFT code, 24 runs (150 to 151 atoms): 136 to 12,103 s each on 16 vCPUs (AMD EPYC, AMD EPYC 9755, Intel Xeon, Intel Xeon 6975P-C, Intel Xeon Platinum 8488C).", "r²SCAN single point, with a search for lower electronic states, in the DFT code, 11 runs (109 to 151 atoms): 42 to 74 s each on one H100.", "PBEsol stresses of the perfect crystal, for its lattice, in the DFT code (1 atoms): 5 s on 16 vCPUs (AMD EPYC).", "PBEsol single point, with a search for lower electronic states, in the DFT code, 5 runs (108 to 151 atoms): 28 to 38 s each on one H100.", "RPBE stresses of the perfect crystal, for its lattice, in the DFT code (1 atoms): 5 s on 16 vCPUs (AMD EPYC).", "RPBE single point, with a search for lower electronic states, in the DFT code, 5 runs (108 to 151 atoms): 30 to 41 s each on one H100.", "r²SCAN relaxations of forms, paths and saddles in the DFT code, 3 runs (151 atoms): 3,677 to 4,916 s each on 32 vCPUs (AMD EPYC).", "r²SCAN single point, with a search for lower electronic states, in the DFT code, 2 runs (108 to 151 atoms): 643 to 1,906 s each on 16 vCPUs (Intel Xeon 6975P-C).", "r²SCAN single point, with a search for lower electronic states, in the DFT code, 2 runs (108 to 150 atoms): 49 to 64 s each on one H200.", "PBEsol single point, with a search for lower electronic states, in the DFT code, 2 runs (108 to 150 atoms): 22 to 32 s each on one H200.", "RPBE single point, with a search for lower electronic states, in the DFT code, 2 runs (108 to 150 atoms): 22 to 31 s each on one H200.", "r²SCAN relaxations of forms, paths and saddles in the DFT code, 5 runs (108 to 109 atoms): 278 to 2,405 s each on 8 vCPUs (AMD EPYC, Intel Xeon).", "PBEsol single point, with a search for lower electronic states, in the DFT code, 2 runs (109 atoms): 147 to 233 s each on 16 vCPUs (AMD EPYC 9755, Intel Xeon).", "RPBE single point, with a search for lower electronic states, in the DFT code, 2 runs (109 atoms): 209 to 275 s each on 16 vCPUs (AMD EPYC 9755, Intel Xeon)."]}